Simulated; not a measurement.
{"series": "Diffusion of Ta along the Σ11 (113)[1-10] symmetric tilt boundary of metals", "what_changes": "the host", "about": "These values are gathered from the members' own records, and the series may have further members that aren't given here. A pair of members is compared in the methods that have both. The methods disagree on it if two put it in opposite orders, each by more than any stated margin, and it's otherwise too close to tell if one is within that margin. Signs are counted likewise. A percentage is null where the mean size is within the margin. Agreement between methods doesn't show that they're right.", "quantities": [{"quantity": "activation energy in the easiest direction, in eV", "methods_and_checks": ["r²SCAN forms and saddles in the DFT code, from a learned potential's search, with the other methods as single points on those structures, scaled to their own lattices. They're at 0 K, with one defect in a small periodic cell. Each activation energy counts from the lowest state in its own cell, so a boundary that binds the mover can have a higher one than the crystal and still carry more. H, B, C, N and O were made to travel only as interstitials. This sort missed its lab check, of activation energies in metals. Differences between guests in one metal were off by 0.41 eV, or 148% of their measured size. Differences between metals' self-diffusion were off by 0.50 eV, or 54% of their measured size. Most guests' measurements are of the triple product, which includes segregation, and were compared with the route's top over the guest in the perfect crystal. The median of three of our higher-energy boundaries stood for a polycrystal. Each was taken in its easiest direction, though a real polycrystal needs the harder ones too."], "members": [{"member": "Cu (fcc)", "r²SCAN": 1.44, "PBEsol": 1.52, "RPBE": 1.33}, {"member": "Mo (bcc)", "r²SCAN": 3.4, "PBEsol": 3.4, "RPBE": 3.25}, {"member": "Rh (fcc)", "r²SCAN": 2.32, "PBEsol": 2.56, "RPBE": 2.16}, {"member": "Ir (fcc)", "r²SCAN": 2.73, "PBEsol": 3.01, "RPBE": 2.56}], "agreement": {"margin": 0.05, "all methods": {"on_each_member's_sign": {"agree": 4, "disagree": 0}, "on_each_pair's_order": {"agree": 6, "disagree": 0}}, "PBEsol against r²SCAN": {"on_each_member's_sign": {"agree": 4, "disagree": 0}, "on_each_pair's_order": {"agree": 6, "disagree": 0}, "mean_difference": 0.15, "mean_absolute_difference_as_percent_of_the_mean_size": 6.1, "mean_absolute_difference_in_changes_between_members_as_percent_of_their_mean_size": 15.9}, "RPBE against r²SCAN": {"on_each_member's_sign": {"agree": 4, "disagree": 0}, "on_each_pair's_order": {"agree": 6, "disagree": 0}, "mean_difference": -0.147, "mean_absolute_difference_as_percent_of_the_mean_size": 6.0, "mean_absolute_difference_in_changes_between_members_as_percent_of_their_mean_size": 3.0}}}, {"quantity": "segregation energy of the lowest state, in eV (negative where it's bound)", "methods_and_checks": ["r²SCAN forms and saddles in the DFT code, from a learned potential's search, with the other methods as single points on those structures, scaled to their own lattices. They're at 0 K, with one defect in a small periodic cell. Each activation energy counts from the lowest state in its own cell, so a boundary that binds the mover can have a higher one than the crystal and still carry more. H, B, C, N and O were made to travel only as interstitials. This sort missed its lab check, of activation energies in metals. Differences between guests in one metal were off by 0.41 eV, or 148% of their measured size. Differences between metals' self-diffusion were off by 0.50 eV, or 54% of their measured size. Most guests' measurements are of the triple product, which includes segregation, and were compared with the route's top over the guest in the perfect crystal. The median of three of our higher-energy boundaries stood for a polycrystal. Each was taken in its easiest direction, though a real polycrystal needs the harder ones too."], "members": [{"member": "Cu (fcc)", "r²SCAN": -0.28, "PBEsol": -0.29, "RPBE": -0.21}, {"member": "Mo (bcc)", "r²SCAN": -0.42, "PBEsol": -0.42, "RPBE": -0.4}, {"member": "Rh (fcc)", "r²SCAN": -0.02, "PBEsol": -0.05, "RPBE": -0.01}, {"member": "Ir (fcc)", "r²SCAN": -0.06, "PBEsol": -0.1, "RPBE": -0.08}], "agreement": {"margin": 0.05, "all methods": {"on_each_member's_sign": {"agree": 3, "disagree": 0, "too_close_to_tell": 1}, "on_each_pair's_order": {"agree": 5, "disagree": 0, "too_close_to_tell": 1}}, "PBEsol against r²SCAN": {"on_each_member's_sign": {"agree": 3, "disagree": 0, "too_close_to_tell": 1}, "on_each_pair's_order": {"agree": 5, "disagree": 0, "too_close_to_tell": 1}, "mean_difference": -0.02, "mean_absolute_difference_as_percent_of_the_mean_size": 10.3, "mean_absolute_difference_in_changes_between_members_as_percent_of_their_mean_size": 9.9}, "RPBE against r²SCAN": {"on_each_member's_sign": {"agree": 3, "disagree": 0, "too_close_to_tell": 1}, "on_each_pair's_order": {"agree": 5, "disagree": 0, "too_close_to_tell": 1}, "mean_difference": 0.02, "mean_absolute_difference_as_percent_of_the_mean_size": 15.4, "mean_absolute_difference_in_changes_between_members_as_percent_of_their_mean_size": 19.7}}}, {"quantity": "activation energy in the easiest direction less the perfect crystal's, in eV", "methods_and_checks": ["r²SCAN forms and saddles in the DFT code, from a learned potential's search, with the other methods as single points on those structures, scaled to their own lattices. They're at 0 K, with one defect in a small periodic cell. Each activation energy counts from the lowest state in its own cell, so a boundary that binds the mover can have a higher one than the crystal and still carry more. H, B, C, N and O were made to travel only as interstitials. This sort missed its lab check, of activation energies in metals. Differences between guests in one metal were off by 0.41 eV, or 148% of their measured size. Differences between metals' self-diffusion were off by 0.50 eV, or 54% of their measured size. Most guests' measurements are of the triple product, which includes segregation, and were compared with the route's top over the guest in the perfect crystal. The median of three of our higher-energy boundaries stood for a polycrystal. Each was taken in its easiest direction, though a real polycrystal needs the harder ones too."], "members": [{"member": "Cu (fcc)", "r²SCAN": -0.45, "PBEsol": -0.45, "RPBE": -0.43}, {"member": "Mo (bcc)", "r²SCAN": -1.08, "PBEsol": -0.89, "RPBE": -0.77}, {"member": "Rh (fcc)", "r²SCAN": -1.4, "PBEsol": -1.49, "RPBE": -1.29}, {"member": "Ir (fcc)", "r²SCAN": -1.65, "PBEsol": -1.73, "RPBE": -1.55}], "agreement": {"margin": 0.05, "all methods": {"on_each_member's_sign": {"agree": 4, "disagree": 0}, "on_each_pair's_order": {"agree": 6, "disagree": 0}}, "PBEsol against r²SCAN": {"on_each_member's_sign": {"agree": 4, "disagree": 0}, "on_each_pair's_order": {"agree": 6, "disagree": 0}, "mean_difference": 0.005, "mean_absolute_difference_as_percent_of_the_mean_size": 7.9, "mean_absolute_difference_in_changes_between_members_as_percent_of_their_mean_size": 23.5}, "RPBE against r²SCAN": {"on_each_member's_sign": {"agree": 4, "disagree": 0}, "on_each_pair's_order": {"agree": 6, "disagree": 0}, "mean_difference": 0.135, "mean_absolute_difference_as_percent_of_the_mean_size": 11.8, "mean_absolute_difference_in_changes_between_members_as_percent_of_their_mean_size": 22.4}}}, {"quantity": "activation energy of that mover's dilute flux in the easiest direction less the perfect crystal's, in eV (with the segregation energy counted)", "methods_and_checks": ["r²SCAN forms and saddles in the DFT code, from a learned potential's search, with the other methods as single points on those structures, scaled to their own lattices. They're at 0 K, with one defect in a small periodic cell. Each activation energy counts from the lowest state in its own cell, so a boundary that binds the mover can have a higher one than the crystal and still carry more. H, B, C, N and O were made to travel only as interstitials. This sort missed its lab check, of activation energies in metals. Differences between guests in one metal were off by 0.41 eV, or 148% of their measured size. Differences between metals' self-diffusion were off by 0.50 eV, or 54% of their measured size. Most guests' measurements are of the triple product, which includes segregation, and were compared with the route's top over the guest in the perfect crystal. The median of three of our higher-energy boundaries stood for a polycrystal. Each was taken in its easiest direction, though a real polycrystal needs the harder ones too."], "members": [{"member": "Cu (fcc)", "r²SCAN": -0.73, "PBEsol": -0.75, "RPBE": -0.64}, {"member": "Mo (bcc)", "r²SCAN": -1.5, "PBEsol": -1.31, "RPBE": -1.17}, {"member": "Rh (fcc)", "r²SCAN": -1.41, "PBEsol": -1.54, "RPBE": -1.31}, {"member": "Ir (fcc)", "r²SCAN": -1.72, "PBEsol": -1.83, "RPBE": -1.63}], "agreement": {"margin": 0.05, "all methods": {"on_each_member's_sign": {"agree": 4, "disagree": 0}, "on_each_pair's_order": {"agree": 5, "disagree": 1}}, "PBEsol against r²SCAN": {"on_each_member's_sign": {"agree": 4, "disagree": 0}, "on_each_pair's_order": {"agree": 5, "disagree": 1}, "mean_difference": -0.0175, "mean_absolute_difference_as_percent_of_the_mean_size": 8.4, "mean_absolute_difference_in_changes_between_members_as_percent_of_their_mean_size": 34.3}, "RPBE against r²SCAN": {"on_each_member's_sign": {"agree": 4, "disagree": 0}, "on_each_pair's_order": {"agree": 5, "disagree": 1}, "mean_difference": 0.152, "mean_absolute_difference_as_percent_of_the_mean_size": 11.4, "mean_absolute_difference_in_changes_between_members_as_percent_of_their_mean_size": 23.9}}}]}